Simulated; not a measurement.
{"formula": "Zn4P6N12Te", "space_group": "I-43m", "property": "phonon spectrum", "method": {"name": "harmonic phonons by finite displacements in r²SCAN", "program": "The DFT code for the forces and phonopy 4.13 for the interpolation, with our own scripts for the force constants and sums", "known_error": "In our tests of r²SCAN on insulators without moments, the highest optical frequency at Γ, without any longitudinal shift, was typically 1.3% from the measured one (91 crystals) and the entropy at 298 K 1.2% (62), with nine in ten within about 6 and 4%, but one soft polar mode was 30% too low."}, "notes": ["The force constants are from frozen waves at 5 distinct wavevectors, on a superlattice that is at least 16 Å across.", "The LO–TO splitting is from Born charges and ε∞ found by perturbation theory with r²SCAN.", "The sums over the modes are given whether or not the crystal survives to each temperature, and leave out anharmonicity and thermal expansion.", "An instability between the calculated wavevectors could be missed, as could a weak one to a uniform strain.", "The Debye temperature is that of a Debye spectrum with the same mean frequency, and can lie far from the usual one, which rests on the sound waves.", "The dispersion's lines are in the reciprocal axes of the conventional cell, and run from Γ up to the wave that doubles the primitive cell. A point with * is interpolated, which is least sure for the lowest branches, and can make a real mode imaginary. At ζ = 0 the longitudinal modes have their shift for that direction.", "The values leave out spin–orbit coupling.", "The remaining notes are on the crystal's structure and ground state.", "The gap in r²SCAN is typically 20 to 30% too narrow, by our tests.", "With spin–orbit coupling a gap in r²SCAN is usually too narrow, so it needn't be nearer the real one than the gap without."], "values": {"has_imaginary_modes": false, "highest_frequency_cm-1": 1161, "optical_frequencies_at_gamma_cm-1": [100, 100, 100, 156, 156, 156, 182, 182, 182, 187, 187, 187, 202, 202, 202, 268, 268, 268, 286, 286, 286, 288, 381, 381, 381, 397, 397, 404, 436, 436, 436, 509, 509, 509, 555, 555, 555, 589, 589, 589, 661, 661, 717, 727, 727, 727, 750, 750, 838, 838, 838, 884, 884, 884, 973, 1026, 1026, 1026, 1041, 1041, 1041, 1124, 1124, 1144, 1144, 1144], "frequencies_at_zone_boundary_cm-1": {"N": [74, 82, 83, 99, 135, 142, 147, 157, 170, 170, 176, 179, 190, 190, 191, 196, 205, 211, 249, 251, 271, 288, 304, 307, 321, 336, 357, 387, 391, 393, 428, 447, 457, 461, 473, 482, 515, 526, 539, 574, 576, 583, 607, 658, 677, 712, 722, 732, 757, 771, 794, 813, 833, 835, 851, 890, 923, 996, 1003, 1018, 1038, 1046, 1050, 1113, 1127, 1130, 1141, 1151, 1161], "H": [77, 77, 77, 146, 146, 146, 158, 158, 158, 186, 186, 187, 187, 187, 198, 202, 202, 202, 278, 278, 278, 301, 301, 342, 342, 342, 357, 357, 357, 395, 395, 395, 454, 471, 471, 471, 515, 515, 549, 549, 549, 618, 618, 618, 711, 711, 722, 786, 786, 786, 797, 797, 797, 843, 875, 875, 875, 1012, 1012, 1012, 1046, 1046, 1046, 1096, 1128, 1128, 1157, 1157, 1157]}, "dispersion_cm-1": {"(ζ, 0, 0)": {"ζ = 0": [0, 0, 0, 100, 100, 101, 156, 156, 156, 182, 182, 182, 187, 187, 191, 202, 202, 212, 268, 268, 268, 286, 286, 288, 289, 381, 381, 381, 397, 397, 404, 436, 436, 442, 509, 509, 509, 555, 555, 570, 589, 589, 612, 661, 661, 717, 727, 727, 727, 750, 750, 838, 838, 859, 884, 884, 905, 973, 1026, 1026, 1041, 1041, 1041, 1124, 1124, 1142, 1144, 1144, 1144], "ζ = 1/2": [73, 73, 84, 118, 118, 141, 156, 156, 162, 169, 180, 183, 186, 186, 198, 202, 202, 213, 227, 272, 272, 287, 309, 309, 327, 343, 364, 364, 387, 401, 432, 449, 449, 455, 465, 465, 530, 545, 555, 555, 560, 605, 605, 628, 702, 713, 716, 753, 753, 766, 779, 818, 818, 847, 883, 883, 899, 989, 1017, 1017, 1043, 1045, 1045, 1109, 1119, 1140, 1151, 1151, 1152], "ζ = 1": [77, 77, 77, 146, 146, 146, 158, 158, 158, 186, 186, 187, 187, 187, 198, 202, 202, 202, 278, 278, 278, 301, 301, 342, 342, 342, 357, 357, 357, 395, 395, 395, 454, 471, 471, 471, 515, 515, 549, 549, 549, 618, 618, 618, 711, 711, 722, 786, 786, 786, 797, 797, 797, 843, 875, 875, 875, 1012, 1012, 1012, 1046, 1046, 1046, 1096, 1128, 1128, 1157, 1157, 1157]}, "(ζ, ζ, 0)": {"ζ = 0": [0, 0, 0, 100, 100, 101, 156, 156, 156, 182, 182, 182, 187, 187, 191, 202, 202, 212, 268, 268, 268, 286, 286, 288, 289, 381, 381, 381, 397, 397, 404, 436, 436, 442, 509, 509, 509, 555, 555, 570, 589, 589, 612, 661, 661, 717, 727, 727, 727, 750, 750, 838, 838, 859, 884, 884, 905, 973, 1026, 1026, 1041, 1041, 1041, 1124, 1124, 1142, 1144, 1144, 1144], "ζ = 1/4*": [53, 60, 85, 100, 108, 119, 153, 156, 157, 175, 179, 182, 187, 188, 195, 198, 203, 221, 230, 260, 268, 290, 297, 297, 328, 346, 365, 386, 395, 398, 411, 443, 449, 454, 484, 498, 507, 550, 555, 568, 574, 591, 608, 659, 670, 715, 723, 730, 741, 760, 770, 828, 834, 847, 871, 887, 915, 980, 1018, 1021, 1040, 1044, 1046, 1117, 1125, 1137, 1143, 1147, 1153], "ζ = 1/2": [74, 82, 83, 99, 135, 142, 147, 157, 170, 170, 176, 179, 190, 190, 191, 196, 205, 211, 249, 251, 271, 288, 304, 307, 321, 336, 357, 387, 391, 393, 428, 447, 457, 461, 473, 482, 515, 526, 539, 574, 576, 583, 607, 658, 677, 712, 722, 732, 757, 771, 794, 813, 833, 835, 851, 890, 923, 996, 1003, 1018, 1038, 1046, 1050, 1113, 1127, 1130, 1141, 1151, 1161]}, "(ζ, ζ, ζ)": {"ζ = 0": [0, 0, 0, 100, 100, 101, 156, 156, 156, 182, 182, 182, 187, 187, 191, 202, 202, 212, 268, 268, 268, 286, 286, 288, 289, 381, 381, 381, 397, 397, 404, 436, 436, 442, 509, 509, 509, 555, 555, 570, 589, 589, 612, 661, 661, 717, 727, 727, 727, 750, 750, 838, 838, 859, 884, 884, 905, 973, 1026, 1026, 1041, 1041, 1041, 1124, 1124, 1142, 1144, 1144, 1144], "ζ = 1/2": [81, 81, 81, 127, 127, 131, 131, 131, 180, 180, 180, 185, 191, 191, 191, 207, 207, 207, 251, 251, 284, 284, 284, 300, 309, 309, 384, 390, 390, 390, 440, 440, 440, 499, 499, 499, 513, 523, 523, 523, 575, 575, 654, 654, 654, 720, 720, 720, 771, 771, 771, 838, 838, 838, 851, 851, 949, 1004, 1004, 1004, 1033, 1050, 1050, 1126, 1126, 1126, 1147, 1147, 1147], "ζ = 1": [77, 77, 77, 146, 146, 146, 158, 158, 158, 186, 186, 187, 187, 187, 198, 202, 202, 202, 278, 278, 278, 301, 301, 342, 342, 342, 357, 357, 357, 395, 395, 395, 454, 471, 471, 471, 515, 515, 549, 549, 549, 618, 618, 618, 711, 711, 722, 786, 786, 786, 797, 797, 797, 843, 875, 875, 875, 1012, 1012, 1012, 1046, 1046, 1046, 1096, 1128, 1128, 1157, 1157, 1157]}}, "density_of_states": {"bin_width_cm-1": 100, "percent_of_modes": [4, 18, 10, 11, 9, 9, 4, 9, 7, 2, 8, 9]}, "mean_frequency_cm-1": 540, "mean_frequency_by_element_cm-1": {"Zn": 179, "P": 588, "N": 671, "Te": 126}, "debye_temperature_of_the_mean_frequency_K": 1036, "widest_gap_cm-1": 46, "branch_groups": [{"branches": 3, "range_cm-1": [0, 86], "kinetic_energy_percent": {"Te": 51, "Zn": 40}}, {"branches": 54, "range_cm-1": [99, 949], "kinetic_energy_percent": {"N": 48, "P": 29, "Zn": 20}}, {"branches": 3, "range_cm-1": [973, 1026], "kinetic_energy_percent": {"N": 81, "P": 19}}, {"branches": 3, "range_cm-1": [1033, 1050], "kinetic_energy_percent": {"N": 84, "P": 16}}, {"branches": 6, "range_cm-1": [1096, 1161], "kinetic_energy_percent": {"N": 84, "P": 16}}], "zero_point_energy_meV_per_atom": 100.4, "vibrational_free_energy_meV_per_atom": {"50 K": 100, "100 K": 99, "200 K": 93, "298 K": 81, "600 K": 16, "1000 K": -121}, "vibrational_entropy_J_per_K_mol_atoms": {"50 K": 0.8, "100 K": 3.2, "200 K": 8.9, "298 K": 14.1, "600 K": 26.9, "1000 K": 38.3}, "isochoric_heat_capacity_J_per_K_mol_atoms": {"50 K": 1.9, "100 K": 5.5, "200 K": 11.1, "298 K": 15.0, "600 K": 21.0, "1000 K": 23.3}, "isochoric_specific_heat_at_298_K_J_per_g_K": 0.466, "mean_on_site_force_constant_N_per_m": {"Zn": 151, "P": 772, "N": 454, "Te": 144}, "rms_displacement_along_one_axis_at_298_K_Å": {"Zn": 0.076, "P": 0.053, "N": 0.066, "Te": 0.078}, "rms_displacement_along_one_axis_at_0_K_Å": {"Zn": 0.041, "P": 0.036, "N": 0.05, "Te": 0.036}}, "structure": {"cell": {"a": 8.3}, "sites": [["Zn", "8c", 0.1804, 0.1804, 0.1804], ["P", "12d", 0.25, 0.5, 0], ["N", "24g", 0.1423, 0.1423, 0.4172], ["Te", "2a", 0, 0, 0]], "relaxed_in": "r²SCAN", "starting_structure": "a guess, made by putting other elements into another crystal's structure, and relaxing or resizing it with learned potentials"}, "ground_state": {"method": "r²SCAN", "program": "dft", "energy_above_hull_meV_per_atom": 0, "magnetic_order": "none"}, "notes_on_the_results": {"notes": ["The optical frequencies at Γ are without the shift of the longitudinal modes, which takes none above the highest.", "The zone's boundary is listed only where a wave doubles the cell. The softest mode there has 53% of its kinetic energy on Te and 39% on Zn. Te moves furthest."]}, "run_times": {"this_property": ["r²SCAN single point, 9 runs (23 atoms, 32 k-points): 13 to 27 s each on 4 vCPUs (AMD EPYC), summing to 3.4 min.", "r²SCAN single point, 38 runs: from 13 s (46 atoms, 16 k-points) to 38 s (92 atoms, 8 k-points) on 16 vCPUs (AMD EPYC), summing to 13 min.", "r²SCAN DFPT permittivity and Born charges with their ground state (23 atoms, 32 k-points, further k-points of its own for the field's response): 13 s on 16 vCPUs (AMD EPYC).", "phonopy, phonon spectrum and thermal properties from given force constants (23 atoms): 3 s on 4 vCPUs (AMD EPYC).", "phonopy, phonon density of states from given force constants (23 atoms): 3 s on 4 vCPUs (AMD EPYC).", "phonopy, phonon dispersion from given force constants (23 atoms): 3 s on 4 vCPUs (AMD EPYC).", "Together these used 3.9 vCPU-hours."]}}